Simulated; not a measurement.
{"material": "P-3m1 HfTe₂(0001) on Fm-3m GeTe(110)", "family": "metals on semiconductors and insulators", "design": {"substrate": "GeTe Fm-3m", "film": "HfTe2", "fit": 1}, "method": "One abrupt interface between two stoichiometric slabs in vacuum, at 0 K, with the film strained to the substrate. Indices are on the axes of each space group's standard setting. Each crystal was relaxed beforehand in r²SCAN+rVV10 in VASP. The learned potential PET-MAD ranked its faces and endings, and with D3 chose the arrangement, and but for magnetic metals and some other magnets set the film's thinning and inner displacements and each slab's far face, which DFT holds as they are. r²SCAN+rVV10 in our DFT code (PAW, 480 eV, dipole correction) relaxed up to 6 Å on each side of the interface, and the same atoms of each slab alone, for up to three pairs of endings. The values are those of the pair with the highest work of separation less the cost of its two cuts, which is the potential's less what the bare slabs gain in DFT. Band edges are those of the unstrained bulk crystals in HSE06, plus any spin–orbit shift from r²SCAN in VASP, lined up by the atoms' potentials in each slab's middle, and followed to the interface along any field there.", "check_against_measurements": {"summary": "The barriers were compared with published measurements on 249 pairs, whatever face was measured and with a pair's two barriers related by its measured gap, and were 0.45 eV off for electrons and 0.53 for holes (root mean square), with the largest misses on wide gaps. Their differences between two substrates under one metal beat predicting none, though for electrons only narrowly without the gaps of over 5 eV, but those between two metals on one substrate didn't: they were 0.44 eV off against 0.38, though 70% of those measured at 0.2 eV or more had the right sign. The works were compared with those of 62 pairs, mostly from liquid drops on ceramics or glass and then raised by 28% (the median by which the solid metals' calculated surface energies exceed their liquids' measured surface tensions), and were 0.76 J/m² too high on average, most of all on nitrides, SiC and diamond, and their differences were worse than predicting none (1.04 against 0.54 J/m²). The dipole is unchecked. Where two metals' barriers were calculated to differ by 0.65 eV or more, the measured difference was typically a third of that, so a ranking of metals is the calculation's, and may not hold in real contacts. The 25 electron barriers that were calculated at 0.6 eV or less, with 1.5 eV or more for holes, were 0.5 eV too low on average. About a fifth of the library was added after this comparison: most of its magnets, ordered alloys and semimetals, every crystal of over 24 atoms, and those with Pr, Nd or a noble gas. Eleven electron barriers with those metals, seven of them Cr's, were then 0.77 eV off, or 0.43 without Cr on BN, which was 2.2 eV too low. Three more were stopped unfinished.", "properties": {"electron barrier": {"bar": "missed, with an error in a change of substrate of 0.63 eV, against a bar of 0.40 and 1.31 for predicting no change", "least_change_taken_as_resolved": "0.65 eV"}, "hole barrier": {"bar": "missed, with an error in a change of substrate of 0.80 eV, against a bar of 0.40 and 1.71 for predicting no change", "least_change_taken_as_resolved": "0.8 eV"}}, "failed": {"a barrier's change between two metals on one substrate": "an error of 0.44 eV, against a bar of 0.40 and 0.38 for predicting no change", "work of separation": "an error in a change of 1.04 J/m², against a bar of 0.45 and 0.54 for predicting no change"}}, "known_limit": "Against measurements of liquid metals on crystals with a gap, this method's works of separation did worse than predicting no change. They are those of ideal, clean faces, and can be many times the measured ones, above all on diamond, SiC and nitrides. Our DFT code often warns that a k-mesh, which is shifted off Γ, lacks the crystal's symmetry. For 107 bulk crystals with that warning, the HSE06 gaps were within 0.1 eV of VASP's. Its effect on the slabs is untested.", "warnings": ["Spin–orbit coupling may close or invert GeTe's gap, which these edges don't allow for, so they may be out by a few tenths of an eV.", "Nothing tests how far the two crystals would react in time, or whether this interface could be grown. Other faces, endings or oxygen contents can give very different values."], "caution": "Some of these results are doubtful; see the notes after them.", "substrate": {"formula": "GeTe", "space_group": "Fm-3m", "lattice_lengths_A": [5.945, 5.945, 5.945], "face": "(110)", "cells_in_the_ending": 1, "outer_planes_before_relaxing": "GeTe, GeTe at 2.1 Å", "on_the_relaxed_bare_face": "each element's outermost atom lies at a depth of 0.0 Å for Te and 0.3 Å for Ge", "hse06_gap_eV": 0.28, "r2scan_rvv10_gap_without_spin_orbit_coupling_eV": 0.12, "spin_orbit_coupling_included": true, "bare_ionisation_energy_eV": 4.57, "bare_electron_affinity_eV": 4.29}, "film": {"formula": "HfTe2", "space_group": "P-3m1", "lattice_lengths_A": [3.964, 3.964, 6.768], "face": "(0001)", "cells_in_the_ending": 1, "outer_planes_before_relaxing": "Te, Hf at 1.7 Å", "on_the_relaxed_bare_face": "each element's outermost atom lies at a depth of 0.0 Å for Te and 1.8 Å for Hf", "note": "The lattice lengths are the unstrained crystal's, and the bare levels the strained film's.", "bare_work_function_eV": 4.83}, "fit": "11 cells of HfTe₂(0001) on 6 of GeTe(110), with [5-4-10] along [1-1-1], in 149.9 Å² and 198 atoms; the film is strained by +3.4% and −3.1% in the plane and +0.1% along its normal", "values": {"electron_barrier_eV": 0.32, "hole_barrier_eV": -0.04, "work_of_separation_J_per_m2": 0.28, "shortest_distance_across_A": 3.56, "interface_dipole_eV": 0.23}, "standard_errors": {"electron_barrier_eV": 0.2, "hole_barrier_eV": 0.2, "interface_dipole_eV": 0.2}, "definitions": {"electron_barrier_eV": "The substrate's conduction edge less the Fermi level.", "hole_barrier_eV": "The Fermi level less the substrate's valence edge.", "work_of_separation_J_per_m2": "The energy to part the interface into two relaxed slabs, with the film still strained.", "shortest_distance_across_A": "The shortest distance between an atom of the substrate and one of the film.", "interface_dipole_eV": "How far joining raises the film's levels against the substrate's, from where a common vacuum level puts them.", "standard_errors": "Rough allowances for tied endings, a field in a slab, charge in r²SCAN's bands or a semimetal's gap on the k-mesh. They aren't statistical, and leave out the method's own error."}, "search": ["the learned potential PET-MAD, with D3's dispersion, relaxed 32 placings, and has a work of separation of 0.30 J/m² for this one", "GeTe ends, before relaxing and in one cell of its face, in GeTe, GeTe at 2.1 Å", "HfTe₂ ends, before relaxing and in one cell of its face, in Te, Hf at 1.7 Å"], "other_endings": [], "bonding": "shortest distance across 3.56 Å (Te–Te, the film's atom first); contacts within 1.17 times their covalent radii and 0.7 Å of both atoms' shortest: none", "structure": {"cell_A": [[8.407, 5.945, 0.0], [-8.407, 11.889, 0.0], [0.0, 0.0, 48.0]], "symbols": "Ge Te Ge Te Ge Te Ge Te Ge Te Ge Te Ge Te Ge Te Ge Te Ge Te Ge Te Ge Te Ge Te Ge Te Ge Te Ge Te Ge Te Ge Te Ge Te Ge Te Ge Te Ge Te Ge Te Ge Te Ge Te Ge Te Ge Te Ge Te Ge Te Ge Te Ge Te Ge Te Ge Te Ge Te Ge Te Ge Te Ge Te Ge Te Ge Te Ge Te Ge Te Ge Te Ge Te Ge Te Ge Te Ge Te Ge Te Ge Te Ge Te Ge Te Ge Te Ge Te Ge Te Ge Te Ge Te Ge Te Ge Te Ge Te Ge Te Ge Te Ge Te Ge Te Ge Te Ge Te Ge Te Ge Te Te Hf Te Te Hf Te Te Hf Te Te Hf Te Te Hf Te Te Hf Te Te Hf Te Te Hf Te Te Hf Te Te Hf Te Te Hf Te Te Hf Te Te Hf Te Te Hf Te Te Hf Te Te Hf Te Te Hf Te Te Hf Te Te Hf Te Te Hf Te Te Hf Te Te Hf Te", "substrate_atoms": 132, "positions_from_the_learned_potential_A": [[-4.2, 6.12, 6.96], [-4.2, 8.83, 6.67], [-2.1, 8.98, 8.55], [-2.1, 5.88, 8.8], [-4.2, 6.14, 11.08], [-4.2, 8.86, 11.0], [-2.1, 8.92, 13.03], [-2.1, 5.94, 13.03], [4.2, 11.89, 15.14], [-4.2, 8.92, 15.14], [-2.1, 8.92, 17.24], [-2.1, 5.94, 17.24], [-4.2, 5.94, 19.34], [-4.2, 8.92, 19.34], [-2.1, 8.92, 21.44], [-2.1, 5.94, 21.44], [4.21, 11.7, 23.42], [-4.21, 8.97, 23.46], [-2.08, 8.82, 25.79], [-2.1, 5.98, 25.74], [4.2, 11.67, 27.64], [-4.17, 8.98, 27.63], [-4.2, 12.06, 6.96], [-4.2, 14.77, 6.67], [-2.1, 14.93, 8.55], [-2.1, 11.82, 8.8], [-4.2, 12.08, 11.08], [-4.2, 14.81, 11.0], [-2.1, 14.86, 13.03], [-2.1, 11.89, 13.03], [-4.2, 11.89, 15.14], [-4.2, 14.86, 15.14], [-2.1, 14.86, 17.24], [-2.1, 11.89, 17.24], [-4.2, 11.89, 19.34], [-4.2, 14.86, 19.34], [-2.1, 14.86, 21.44], [-2.1, 11.89, 21.44], [-4.21, 11.7, 23.43], [4.2, 3.03, 23.46], [-2.12, 14.77, 25.85], [-2.08, 11.93, 25.72], [-4.21, 11.69, 27.58], [4.17, 3.01, 27.7], [0.0, 0.17, 6.96], [0.0, 2.89, 6.67], [2.11, 3.04, 8.55], [-6.3, 11.82, 8.8], [0.0, 0.19, 11.08], [-0.0, 2.92, 11.0], [2.1, 2.97, 13.03], [-6.31, 11.89, 13.03], [0.0, 0.0, 15.14], [0.0, 2.97, 15.14], [2.1, 2.97, 17.24], [-6.31, 11.89, 17.24], [0.0, 0.0, 19.34], [0.0, 2.97, 19.34], [2.1, 2.97, 21.44], [-6.31, 11.89, 21.44], [0.0, 17.64, 23.44], [-0.01, 3.02, 23.45], [2.08, 2.88, 25.85], [-6.34, 11.93, 25.72], [-0.01, 17.61, 27.62], [-0.04, 3.02, 27.71], [0.0, 6.12, 6.96], [0.0, 8.83, 6.67], [2.11, 8.98, 8.55], [2.1, 5.88, 8.8], [0.0, 6.14, 11.08], [-0.0, 8.86, 11.0], [2.1, 8.92, 13.03], [2.1, 5.94, 13.03], [0.0, 5.94, 15.14], [-0.0, 8.92, 15.14], [2.1, 8.92, 17.24], [2.1, 5.94, 17.24], [0.0, 5.94, 19.34], [-0.0, 8.92, 19.34], [2.1, 8.92, 21.44], [2.1, 5.94, 21.44], [-0.0, 5.75, 23.43], [0.01, 8.97, 23.45], [2.13, 8.81, 25.82], [2.11, 5.98, 25.72], [-0.01, 5.73, 27.62], [0.03, 8.95, 27.65], [0.0, 12.06, 6.96], [0.0, 14.77, 6.67], [-6.3, 8.98, 8.55], [2.1, 11.82, 8.8], [0.0, 12.08, 11.08], [-0.0, 14.81, 11.0], [2.1, 14.86, 13.03], [2.1, 11.89, 13.03], [0.0, 11.89, 15.14], [-0.0, 14.86, 15.14], [2.1, 14.86, 17.24], [2.1, 11.89, 17.24], [0.0, 11.89, 19.34], [-0.0, 14.86, 19.34], [2.1, 14.86, 21.44], [2.1, 11.89, 21.44], [-0.0, 11.7, 23.43], [-0.0, 14.91, 23.47], [2.1, 14.77, 25.82], [2.11, 11.94, 25.74], [0.01, 11.66, 27.6], [-0.01, 14.92, 27.69], [4.21, 6.12, 6.96], [4.21, 8.83, 6.67], [-2.1, 3.04, 8.55], [6.31, 5.88, 8.8], [4.21, 6.14, 11.08], [4.2, 8.86, 11.0], [-2.1, 2.97, 13.03], [6.31, 5.94, 13.03], [4.2, 5.94, 15.14], [4.2, 8.92, 15.14], [6.31, 8.92, 17.24], [6.31, 5.94, 17.24], [4.2, 5.94, 19.34], [4.2, 8.92, 19.34], [6.31, 8.92, 21.44], [6.31, 5.94, 21.44], [4.2, 5.75, 23.45], [4.21, 8.97, 23.44], [6.3, 8.81, 25.85], [6.29, 5.98, 25.72], [4.2, 5.72, 27.6], [4.2, 8.96, 27.71], [3.78, 8.54, 41.33], [4.58, 6.38, 39.59], [6.15, 8.03, 37.84], [3.92, 8.58, 34.49], [4.71, 6.44, 32.74], [6.29, 8.07, 30.99], [-3.86, 6.37, 41.33], [5.35, 10.17, 39.59], [-1.49, 5.86, 37.84], [-3.71, 6.38, 34.56], [-2.93, 4.26, 32.73], [-1.39, 5.94, 30.98], [-0.04, 7.46, 41.33], [0.76, 5.3, 39.59], [2.33, 6.94, 37.84], [0.11, 7.48, 34.52], [0.9, 5.36, 32.73], [2.44, 7.01, 30.97], [1.49, 15.02, 41.33], [2.29, 12.87, 39.59], [-4.55, 8.57, 37.84], [1.6, 15.09, 34.58], [2.4, 12.91, 32.88], [-4.45, 8.6, 31.15], [-3.1, 10.16, 41.33], [-2.29, 8.01, 39.59], [-0.73, 9.65, 37.84], [-2.98, 10.2, 34.59], [-2.17, 8.04, 32.83], [-0.65, 9.72, 31.11], [0.72, 11.24, 41.33], [1.53, 9.09, 39.59], [3.09, 10.73, 37.84], [0.86, 11.25, 34.59], [1.65, 9.13, 32.78], [3.18, 10.82, 31.03], [6.84, 5.83, 41.33], [-0.77, 15.57, 39.59], [-7.61, 11.27, 37.84], [6.96, 5.92, 34.51], [-0.62, 15.63, 32.81], [-7.46, 11.3, 31.02], [-6.16, 12.86, 41.33], [-5.35, 10.71, 39.59], [-3.79, 12.35, 37.84], [-6.03, 12.95, 34.53], [-5.22, 10.77, 32.84], [-3.64, 12.37, 31.06], [-2.34, 13.94, 41.33], [-1.53, 11.79, 39.59], [0.03, 13.43, 37.84], [-2.22, 14.03, 34.56], [-1.41, 11.85, 32.88], [0.17, 13.45, 31.12], [-0.81, 3.67, 41.33], [-0.0, 1.52, 39.59], [1.56, 3.16, 37.84], [-0.67, 3.74, 34.48], [0.13, 1.58, 32.76], [1.73, 3.2, 31.02], [3.01, 4.75, 41.33], [-4.59, 14.49, 39.59], [5.38, 4.24, 37.84], [3.14, 4.83, 34.49], [-4.44, 14.55, 32.78], [5.55, 4.29, 31.02]], "relaxed_positions_A": [[-4.2, 6.12, 6.96], [-4.2, 8.83, 6.67], [-2.1, 8.98, 8.55], [-2.1, 5.88, 8.8], [-4.2, 6.14, 11.08], [-4.2, 8.86, 11.0], [-2.1, 8.92, 13.03], [-2.1, 5.94, 13.03], [4.2, 11.89, 15.14], [-4.2, 8.92, 15.14], [-2.1, 8.92, 17.24], [-2.1, 5.94, 17.24], [-4.2, 5.94, 19.34], [-4.2, 8.92, 19.34], [-2.1, 8.92, 21.44], [-2.1, 5.94, 21.44], [4.21, 11.67, 23.39], [-4.2, 8.94, 23.47], [-2.07, 8.81, 25.79], [-2.11, 5.95, 25.72], [4.21, 11.64, 27.59], [-4.18, 8.96, 27.63], [-4.2, 12.06, 6.96], [-4.2, 14.77, 6.67], [-2.1, 14.93, 8.55], [-2.1, 11.82, 8.8], [-4.2, 12.08, 11.08], [-4.2, 14.81, 11.0], [-2.1, 14.86, 13.03], [-2.1, 11.89, 13.03], [-4.2, 11.89, 15.14], [-4.2, 14.86, 15.14], [-2.1, 14.86, 17.24], [-2.1, 11.89, 17.24], [-4.2, 11.89, 19.34], [-4.2, 14.86, 19.34], [-2.1, 14.86, 21.44], [-2.1, 11.89, 21.44], [-4.21, 11.67, 23.39], [4.2, 3.0, 23.48], [-2.12, 14.76, 25.85], [-2.08, 11.91, 25.7], [-4.2, 11.66, 27.52], [4.17, 2.97, 27.72], [0.0, 0.17, 6.96], [0.0, 2.89, 6.67], [2.11, 3.04, 8.55], [-6.3, 11.82, 8.8], [0.0, 0.19, 11.08], [-0.0, 2.92, 11.0], [2.1, 2.97, 13.03], [-6.31, 11.89, 13.03], [0.0, 0.0, 15.14], [0.0, 2.97, 15.14], [2.1, 2.97, 17.24], [-6.31, 11.89, 17.24], [0.0, 0.0, 19.34], [0.0, 2.97, 19.34], [2.1, 2.97, 21.44], [-6.31, 11.89, 21.44], [-0.0, 17.61, 23.4], [-0.01, 2.99, 23.46], [2.08, 2.87, 25.86], [-6.33, 11.91, 25.7], [-0.02, 17.6, 27.56], [-0.04, 2.99, 27.72], [0.0, 6.12, 6.96], [0.0, 8.83, 6.67], [2.11, 8.98, 8.55], [2.1, 5.88, 8.8], [0.0, 6.14, 11.08], [-0.0, 8.86, 11.0], [2.1, 8.92, 13.03], [2.1, 5.94, 13.03], [0.0, 5.94, 15.14], [0.0, 8.92, 15.14], [2.1, 8.92, 17.24], [2.1, 5.94, 17.24], [0.0, 5.94, 19.34], [0.0, 8.92, 19.34], [2.1, 8.92, 21.44], [2.1, 5.94, 21.44], [-0.0, 5.72, 23.39], [0.01, 8.94, 23.46], [2.13, 8.8, 25.83], [2.12, 5.95, 25.7], [-0.0, 5.71, 27.56], [0.03, 8.91, 27.66], [0.0, 12.06, 6.96], [0.0, 14.77, 6.67], [-6.3, 8.98, 8.55], [2.1, 11.82, 8.8], [0.0, 12.08, 11.08], [-0.0, 14.81, 11.0], [2.1, 14.86, 13.03], [2.1, 11.89, 13.03], [0.0, 11.89, 15.14], [0.0, 14.86, 15.14], [2.1, 14.86, 17.24], [2.1, 11.89, 17.24], [0.0, 11.89, 19.34], [0.0, 14.86, 19.34], [2.1, 14.86, 21.44], [2.1, 11.89, 21.44], [-0.0, 11.67, 23.39], [-0.01, 14.88, 23.48], [2.09, 14.76, 25.82], [2.1, 11.9, 25.73], [0.01, 11.63, 27.56], [-0.01, 14.89, 27.7], [4.21, 6.12, 6.96], [4.21, 8.83, 6.67], [-2.1, 3.04, 8.55], [6.31, 5.88, 8.8], [4.21, 6.14, 11.08], [4.2, 8.86, 11.0], [-2.1, 2.97, 13.03], [6.31, 5.94, 13.03], [4.2, 5.94, 15.14], [4.2, 8.92, 15.14], [6.31, 8.92, 17.24], [6.31, 5.94, 17.24], [4.2, 5.94, 19.34], [4.2, 8.92, 19.34], [6.31, 8.92, 21.44], [6.31, 5.94, 21.44], [4.2, 5.72, 23.4], [4.21, 8.94, 23.46], [6.29, 8.81, 25.86], [6.28, 5.96, 25.7], [4.2, 5.69, 27.56], [4.2, 8.93, 27.73], [3.79, 8.53, 41.31], [4.59, 6.38, 39.57], [6.16, 8.02, 37.83], [3.92, 8.58, 34.5], [4.72, 6.44, 32.75], [6.29, 8.07, 31.0], [-3.85, 6.37, 41.31], [5.36, 10.16, 39.57], [-1.48, 5.86, 37.83], [-3.71, 6.38, 34.58], [-2.94, 4.27, 32.75], [-1.39, 5.94, 31.0], [-0.03, 7.45, 41.31], [0.77, 5.3, 39.57], [2.34, 6.94, 37.83], [0.11, 7.48, 34.53], [0.89, 5.35, 32.74], [2.44, 7.01, 30.99], [1.5, 15.02, 41.31], [2.3, 12.87, 39.57], [-4.54, 8.56, 37.83], [1.6, 15.1, 34.6], [2.41, 12.92, 32.9], [-4.44, 8.6, 31.17], [-3.09, 10.15, 41.31], [-2.28, 8.0, 39.57], [-0.72, 9.64, 37.83], [-2.97, 10.2, 34.62], [-2.18, 8.06, 32.85], [-0.65, 9.72, 31.13], [0.73, 11.23, 41.31], [1.54, 9.08, 39.57], [3.1, 10.72, 37.83], [0.87, 11.25, 34.61], [1.64, 9.13, 32.79], [3.17, 10.81, 31.06], [6.85, 5.83, 41.31], [-0.76, 15.57, 39.57], [-7.6, 11.26, 37.83], [6.96, 5.91, 34.53], [-0.63, 15.63, 32.82], [-7.45, 11.3, 31.05], [-6.15, 12.86, 41.31], [-5.34, 10.7, 39.57], [-3.78, 12.34, 37.83], [-6.03, 12.94, 34.55], [-5.21, 10.76, 32.86], [-3.63, 12.37, 31.08], [-2.33, 13.94, 41.31], [-1.52, 11.79, 39.57], [0.04, 13.43, 37.83], [-2.22, 14.03, 34.58], [-1.4, 11.85, 32.9], [0.17, 13.45, 31.14], [-0.8, 3.67, 41.31], [0.01, 1.52, 39.57], [1.57, 3.16, 37.83], [-0.68, 3.74, 34.49], [0.14, 1.58, 32.77], [1.73, 3.2, 31.04], [3.02, 4.75, 41.31], [-4.58, 14.49, 39.57], [5.39, 4.24, 37.83], [3.14, 4.83, 34.51], [-4.45, 14.55, 32.8], [5.55, 4.28, 31.04]], "largest_force_eV_per_A": 0.026}, "notes_on_the_results": {"warnings": ["The Fermi level has reached r²SCAN's own valence band, whose carriers hold it back, so the barriers are less sure. The edges are read just behind the relaxed atoms.", "A negative barrier's size isn't reliable, since the edges were corrected after the charge had settled, and the k-mesh misses the band's extremum. It means that there is little or no barrier, and that the other is about the gap.", "HfTe₂ has few states at its Fermi level, which its faces, strain or doping can therefore move, and it's calculated without spin–orbit coupling."]}, "run_times": ["structure search with the learned potential PET-MAD and D3 (198 atoms): 241 s on 16 vCPUs (Intel Xeon).", "r²SCAN+rVV10 potentials and edges of a bulk crystal in our DFT code (2 atoms): 3 s on 16 vCPUs (AMD EPYC).", "HSE06 band edges of a bulk crystal in our DFT code (2 atoms): 5 s on 16 vCPUs (AMD EPYC).", "r²SCAN+rVV10 relaxation of a slab in our DFT code, 3 runs (66 to 198 atoms): 64 to 719 s each on 16 vCPUs (AMD EPYC, Intel Xeon).", "r²SCAN+rVV10 single point of a slab in our DFT code, 2 runs (132 to 198 atoms): 490 to 802 s each on 60 vCPUs (Intel Xeon).", "r²SCAN+rVV10 single point of a slab in our DFT code (66 atoms): 176 s on 16 vCPUs (AMD EPYC)."]}